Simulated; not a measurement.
{"formula": "Hf10Si7", "space_group": "P-31m", "property": "plasma frequency and Fermi velocity", "method": {"name": "r²SCAN", "program": "The DFT code and BoltzTraP2 26.3.1", "known_error": "In our tests on 28 metals, its plasma frequencies missed the measured ones by 13% in the median and were mostly too high, most of all in the magnets Fe and FeSn, at 1.7 and 2.6 times the measured."}, "notes": ["BoltzTraP2 interpolated the bands from 1524 irreducible k-points. The sums over the Fermi surface are at 300 K, without spin–orbit coupling. The plasma frequency is Drude's, unscreened. All electrons are taken to have one mean free path λ, which isn't calculated. Correlations that make electrons heavier are left out."], "structure": {"cell": {"a": 7.967, "c": 5.586}, "sites": [["Hf", "2c", "1/3", "2/3", 0], ["Hf", "2d", "1/3", "2/3", 0.5], ["Hf", "6k", 0.2635, 0, 0.2612], ["Si", "1a", 0, 0, 0], ["Si", "6k", 0.3911, 0, 0.7539]], "relaxed_in": "r²SCAN", "starting_structure": "a guess, made by putting other elements into a known structure and scaling its cell"}, "values": {"plasma_frequency_eV": 2.63, "rms_fermi_velocity_1e5_m_per_s": 3.45, "resistivity_times_mean_free_path_1e-16_ohm_m2": 25.8, "lowest_plasma_frequency_eV": 1.96, "highest_plasma_frequency_eV": 3.63, "resistivity_times_mean_free_path_along_best_axis_1e-16_ohm_m2": 14.7, "resistivity_times_mean_free_path_along_worst_axis_1e-16_ohm_m2": 41.6}, "ground_state": {"method": "r²SCAN", "program": "dft", "energy_above_hull_meV_per_atom": 82, "magnetic_order": "none"}, "notes_on_the_results": {"notes": ["The plasma frequency is 1.96 eV in the ab plane and 3.63 along c, with a root mean square of 2.63. On their own k-mesh, these sums have 0.40 states per eV and atom at the Fermi level.", "The resistivity times λ is 41.6 × 10⁻¹⁶ Ω m² in the ab plane and 14.7 along c, with a harmonic mean of 25.8."]}, "run_times": {"this_property": ["r²SCAN single point with band energies, 10 runs (17 atoms, 175 k-points): from 15 s (bands at 44 k-points) to 68 s (bands at 762 k-points) on 16 vCPUs (AMD EPYC), summing to 6.4 min.", "BoltzTraP2, band interpolation and Boltzmann transport, 5 runs (17 atoms, 8 bands): from 3 s (44 irreducible k-points) to 15 s (1,524 irreducible k-points) on 4 vCPUs (AMD EPYC), summing to 32 s.", "Together these used 1.7 vCPU-hours."]}}